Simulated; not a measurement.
{"formula": "Sr7CaPd2O12", "space_group": "R32", "property": "infrared spectrum", "method": {"name": "r²SCAN, from the harmonic vibrations at Γ and the Born charges", "program": "dft", "known_error": "In our tests of r²SCAN on 200 measured infrared and Raman lines of 41 crystals, half of the frequencies were within 1.6% and nine in ten within 7%, soft ones worst, but no intensity was compared with a measurement."}, "notes": ["By symmetry, the optical modes are 9A1, seen in Raman spectra alone; 12A2, seen in infrared spectra alone; and 21E, seen in both Raman and infrared spectra.", "Only a few kinds of bond are examined in naming a mode's motion, so it may also stretch others.", "The lines are at their harmonic, transverse frequencies. Stability away from Γ wasn't calculated. Intensities are areas, averaged over directions and for a mole of the formula as it's written. A relative one has the largest as 100, and is null where symmetry forbids the line. Brackets give the direction of the field that is absorbed. Only the main shares of the kinetic energy are given.", "The remaining notes are on the crystal's structure and ground state.", "In our tests on compounds of Rh, Ir, Pd, Pt or Au with oxygen or a halogen, the gap in r²SCAN was typically 30 to 50% narrower than HSE06's, which may itself be too wide."], "structure": {"cell": {"a": 9.721, "c": 11.686}, "sites": [["Sr", "3a", 0, 0, 0], ["Sr", "9d", 0.3686, 0, 0], ["Sr", "9e", 0.6336, 0, 0.5], ["Ca", "3b", 0, 0, 0.5], ["Pd", "6c", 0, 0, 0.2536], ["O", "18f", 0.0255, 0.1833, 0.1518], ["O", "18f", 0.0254, 0.8445, 0.643]], "relaxed_in": "r²SCAN", "starting_structure": "a guess, made by putting other elements into another crystal's structure, and relaxing or resizing it with learned potentials"}, "values": {"infrared_active_lines": 33, "strongest_line_cm-1": 464, "its_intensity_km_per_mol": 3227, "total_intensity_km_per_mol": 12882, "highest_polar_longitudinal_frequency_cm-1": 585, "lines": [{"frequency_cm-1": 97, "symmetry": "E (⊥ c)", "relative_intensity": 2, "raman_active": true, "kinetic_energy": "Sr 74%"}, {"frequency_cm-1": 110, "symmetry": "A1", "relative_intensity": null, "raman_active": true, "kinetic_energy": "Sr 99%"}, {"frequency_cm-1": 114, "symmetry": "E (⊥ c)", "relative_intensity": 2, "raman_active": true, "kinetic_energy": "Sr 97%"}, {"frequency_cm-1": 116, "symmetry": "E (⊥ c)", "relative_intensity": 0, "raman_active": true, "kinetic_energy": "Sr 98%"}, {"frequency_cm-1": 117, "symmetry": "A2 (∥ c)", "relative_intensity": 0, "raman_active": false, "kinetic_energy": "Sr 97%"}, {"frequency_cm-1": 128, "symmetry": "A2 (∥ c)", "relative_intensity": 0, "raman_active": false, "kinetic_energy": "Sr 92%"}, {"frequency_cm-1": 137, "symmetry": "A2 (∥ c)", "relative_intensity": 9, "raman_active": false, "kinetic_energy": "Sr 71%, Pd 18%"}, {"frequency_cm-1": 145, "symmetry": "E (⊥ c)", "relative_intensity": 9, "raman_active": true, "kinetic_energy": "Sr 58%, Pd 27%"}, {"frequency_cm-1": 158, "symmetry": "E (⊥ c)", "relative_intensity": 5, "raman_active": true, "kinetic_energy": "Sr 58%, Pd 27%, O 16%"}, {"frequency_cm-1": 158, "symmetry": "A1", "relative_intensity": null, "raman_active": true, "kinetic_energy": "Sr 97%"}, {"frequency_cm-1": 162, "symmetry": "E (⊥ c)", "relative_intensity": 16, "raman_active": true, "kinetic_energy": "Sr 51%, Pd 30%, O 18%"}, {"frequency_cm-1": 169, "symmetry": "A2 (∥ c)", "relative_intensity": 2, "raman_active": false, "kinetic_energy": "Sr 82%"}, {"frequency_cm-1": 184, "symmetry": "E (⊥ c)", "relative_intensity": 39, "raman_active": true, "kinetic_energy": "Sr 72%"}, {"frequency_cm-1": 189, "symmetry": "E (⊥ c)", "relative_intensity": 7, "raman_active": true, "kinetic_energy": "Sr 86%"}, {"frequency_cm-1": 192, "symmetry": "A1", "relative_intensity": null, "raman_active": true, "kinetic_energy": "Pd 68%, O 29%", "motion": "shifts PdO₆ groups"}, {"frequency_cm-1": 196, "symmetry": "A2 (∥ c)", "relative_intensity": 0, "raman_active": false, "kinetic_energy": "O 96%", "motion": "turns PdO₆ groups"}, {"frequency_cm-1": 220, "symmetry": "A1", "relative_intensity": null, "raman_active": true, "kinetic_energy": "O 99%", "motion": "turns PdO₆ groups"}, {"frequency_cm-1": 223, "symmetry": "E (⊥ c)", "relative_intensity": 1, "raman_active": true, "kinetic_energy": "Ca 36%, Sr 35%, O 26%"}, {"frequency_cm-1": 231, "symmetry": "A2 (∥ c)", "relative_intensity": 13, "raman_active": false, "kinetic_energy": "Sr 78%"}, {"frequency_cm-1": 263, "symmetry": "E (⊥ c)", "relative_intensity": 0, "raman_active": true, "kinetic_energy": "O 93%", "motion": "turns PdO₆ groups"}, {"frequency_cm-1": 269, "symmetry": "A2 (∥ c)", "relative_intensity": 0, "raman_active": false, "kinetic_energy": "O 97%", "motion": "bends PdO₆ groups"}, {"frequency_cm-1": 290, "symmetry": "A2 (∥ c)", "relative_intensity": 26, "raman_active": false, "kinetic_energy": "Ca 57%, O 29%"}, {"frequency_cm-1": 298, "symmetry": "E (⊥ c)", "relative_intensity": 0, "raman_active": true, "kinetic_energy": "O 74%, Ca 22%", "motion": "turns PdO₆ groups"}, {"frequency_cm-1": 306, "symmetry": "A1", "relative_intensity": null, "raman_active": true, "kinetic_energy": "O 98%", "motion": "bends PdO₆ groups"}, {"frequency_cm-1": 326, "symmetry": "E (⊥ c)", "relative_intensity": 7, "raman_active": true, "kinetic_energy": "O 82%", "motion": "bends PdO₆ groups"}, {"frequency_cm-1": 345, "symmetry": "E (⊥ c)", "relative_intensity": 6, "raman_active": true, "kinetic_energy": "O 90%", "motion": "bends PdO₆ groups"}, {"frequency_cm-1": 351, "symmetry": "E (⊥ c)", "relative_intensity": 0, "raman_active": true, "kinetic_energy": "O 94%", "motion": "bends PdO₆ groups"}, {"frequency_cm-1": 370, "symmetry": "E (⊥ c)", "relative_intensity": 2, "raman_active": true, "kinetic_energy": "O 96%", "motion": "bends PdO₆ groups"}, {"frequency_cm-1": 387, "symmetry": "E (⊥ c)", "relative_intensity": 0, "raman_active": true, "kinetic_energy": "O 97%", "motion": "bends PdO₆ groups"}, {"frequency_cm-1": 388, "symmetry": "A2 (∥ c)", "relative_intensity": 21, "raman_active": false, "kinetic_energy": "O 73%, Ca 22%", "motion": "bends PdO₆ groups"}, {"frequency_cm-1": 410, "symmetry": "A2 (∥ c)", "relative_intensity": 26, "raman_active": false, "kinetic_energy": "O 87%", "motion": "bends PdO₆ groups"}, {"frequency_cm-1": 412, "symmetry": "E (⊥ c)", "relative_intensity": 3, "raman_active": true, "kinetic_energy": "O 96%", "motion": "bends PdO₆ groups"}, {"frequency_cm-1": 439, "symmetry": "A1", "relative_intensity": null, "raman_active": true, "kinetic_energy": "O 99%", "motion": "bends PdO₆ groups"}, {"frequency_cm-1": 451, "symmetry": "A2 (∥ c)", "relative_intensity": 56, "raman_active": false, "kinetic_energy": "O 67%, Pd 28%", "motion": "stretches Pd–O antisymmetrically"}, {"frequency_cm-1": 464, "symmetry": "E (⊥ c)", "relative_intensity": 100, "raman_active": true, "kinetic_energy": "O 73%, Pd 26%", "motion": "stretches Pd–O antisymmetrically"}, {"frequency_cm-1": 480, "symmetry": "A1", "relative_intensity": null, "raman_active": true, "kinetic_energy": "O 79%, Pd 21%", "motion": "bends PdO₆ groups"}, {"frequency_cm-1": 496, "symmetry": "A1", "relative_intensity": null, "raman_active": true, "kinetic_energy": "O 94%", "motion": "stretches Pd–O antisymmetrically"}, {"frequency_cm-1": 503, "symmetry": "E (⊥ c)", "relative_intensity": 3, "raman_active": true, "kinetic_energy": "O 99%", "motion": "stretches Pd–O antisymmetrically"}, {"frequency_cm-1": 510, "symmetry": "E (⊥ c)", "relative_intensity": 21, "raman_active": true, "kinetic_energy": "O 87%", "motion": "stretches Pd–O antisymmetrically"}, {"frequency_cm-1": 523, "symmetry": "E (⊥ c)", "relative_intensity": 22, "raman_active": true, "kinetic_energy": "O 94%", "motion": "stretches Pd–O antisymmetrically"}, {"frequency_cm-1": 536, "symmetry": "A2 (∥ c)", "relative_intensity": 1, "raman_active": false, "kinetic_energy": "O 99%", "motion": "stretches Pd–O symmetrically"}, {"frequency_cm-1": 551, "symmetry": "A1", "relative_intensity": null, "raman_active": true, "kinetic_energy": "O 100%", "motion": "stretches Pd–O symmetrically"}]}, "ground_state": {"method": "r²SCAN", "program": "dft", "energy_above_hull_meV_per_atom": 0, "magnetic_order": "none"}, "notes_on_the_results": {"notes": ["The Born charges, as means over directions and each element's atoms, are 2.59 for Sr, 2.23 for Ca, 2.22 for Pd and −2.07 for O. A line's dipole needn't follow from the mean Born charges, since their principal values run from 1.61 to 4.03 for Sr, from 1.47 to 3.76 for Ca and from −3.11 to −1.48 for O."]}, "run_times": {"this_property": ["r²SCAN DFPT Γ-point phonons, permittivity and Born charges with their ground state (22 atoms, 54 k-points, further k-points of its own for the field's response): 92 s on 16 vCPUs (AMD EPYC)."]}}